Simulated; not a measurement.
{"formula": "Sr3Y4Te8", "space_group": "C2/m", "property": "Bader charges", "method": {"name": "r²SCAN+rVV10, with Bader's analysis of the density", "program": "our DFT code", "known_error": "In our tests on over 100 crystals, our DFT code's and VASP's mean charges of an element differed by 0.01 e in the median, and by about 0.3 e at most, in perchlorates, where our DFT code's match a calculation with all the electrons."}, "notes": ["Sites are numbered by element in the order of the structure's list, and are given only where an element's atoms differ by 0.05 e or more.", "A Bader charge is not an oxidation state: in a salt it's usually smaller, and in an alloy it also counts how the atoms share the space.", "Our own script averages the atoms' charges, and gives any maximum of the density on a bond between two like atoms of a non-metal or metalloid to those atoms.", "Electrons between the atoms, as in an electride, count as an atom's unless the density has a maximum there.", "The values leave out spin–orbit coupling."], "values": {"mean_charges_e": {"Sr": 1.42, "Y": 1.79, "Te": -1.42}, "charges_of_unlike_sites_e": {"Y1": 1.8, "Y2": 1.83, "Y3": 1.76, "Te1": -1.49, "Te2": -1.4, "Te3": -1.42, "Te4": -1.38}, "mean_basin_volumes_Å3": {"Sr": 19.1, "Y": 17.7, "Te": 47.4}}, "structure": {"cell": {"a": 12.645, "b": 12.675, "c": 8.872, "beta": 134.29}, "sites": [["Sr", "2a", 0, 0, 0], ["Sr", "4e", 0.25, 0.25, 0], ["Y", "2b", 0, 0.5, 0], ["Y", "2d", 0, 0.5, 0.5], ["Y", "4f", 0.25, 0.25, 0.5], ["Te", "4g", 0, 0.2561, 0], ["Te", "4h", 0, 0.253, 0.5], ["Te", "4i", 0.257, 0, 0.5127], ["Te", "4i", 0.2635, 0, 0.0116]], "relaxed_in": "r²SCAN+rVV10", "starting_structure": "a guess, made by putting other elements into a known structure and scaling its cell"}, "ground_state": {"method": "r²SCAN+rVV10", "program": "our DFT code", "energy_above_hull_meV_per_atom": 61, "magnetic_order": "none"}, "run_times": {"this_property": ["Our DFT code, r²SCAN+rVV10 single point with Bader charges (15 atoms, 192 k-points): 84 s on 16 vCPUs (Intel Xeon)."]}}